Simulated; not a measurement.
{"formula": "Y3Ta2N6", "space_group": "I4/mmm", "property": "orbital make-up of the electronic states", "method": {"name": "r²SCAN, with Löwdin's projections of the states", "program": "our DFT code", "known_error": "In our tests on 61 crystals, our DFT code and VASP agreed within 0.05 eV on a centre and 1 point on a share nine times in ten, but another choice of orbitals often changes a share by 10 to 60% of itself, and typically moves a centre by 0.1 eV, or by 0.3 for an early metal's d and 0.7 for a metal's p."}, "notes": ["Our DFT code projects the states on free atoms' orbitals, made orthogonal by Löwdin's method, and our own script averages over energy, so counts and shares are approximate.", "A shell's centre is the mean energy of the middle 80% of its filled states, over all its element's atoms, and its marks are the means around their 10% and 90% points. Its count includes its share of the bonds, so a formally empty shell has one too.", "What a shell has below the lowest energy that is counted, as in the 2s bands of N, O and F, is left out, so its count can be short.", "Energies are from the Fermi level, and states are counted down to −12 eV. A shell may have gaps between its marks, so its centre is a mean and needn't be a level. Weight in a distant band can pull a mark far out, and the centre too.", "Densities of states are of both spins, and are converged to about 5%, except beside narrow peaks and in dips. Those at the Fermi level are averaged over about 0.1 eV, so beside a steep edge they take in its tail.", "The rest of the states lies in shells that aren't named, such as most elements' outer s, or in no orbital, as between the atoms. Most metals' empty p shells aren't projected on, so their neighbours' counts and shares take in part of that weight.", "The d shell of Y is wide enough to take in part of the neighbours' states, so its weight in the filled states and at the Fermi level can be too high.", "These states are calculated without spin–orbit coupling, which would split Ta 5d."], "structure": {"cell": {"a": 3.992, "c": 18.95}, "sites": [["Y", "2a", 0, 0, 0], ["Y", "4e", 0, 0, 0.1793], ["Ta", "4e", 0, 0, 0.399], ["N", "4e", 0, 0, 0.2972], ["N", "8g", 0, 0.5, 0.0834]], "relaxed_in": "r²SCAN", "starting_structure": "a guess, made by putting other elements into another crystal's structure, and relaxing or resizing it with learned potentials"}, "values": {"filled_shells": {"Y 4d": {"electrons_per_atom": 1.4, "centre_eV": -4.54, "lower_mark_eV": -6.4, "upper_mark_eV": -1.9}, "Ta 5d": {"electrons_per_atom": 2.8, "centre_eV": -5.56, "lower_mark_eV": -6.9, "upper_mark_eV": -2.7}, "N 2p": {"electrons_per_atom": 4.1, "centre_eV": -4.64, "lower_mark_eV": -6.6, "upper_mark_eV": -2.7}}, "states_at_the_fermi_level_per_eV_per_atom": 0.11, "mean_states_per_eV_per_atom_in_ranges_from_the_fermi_level": {"−1.5 to 0 eV": 0.061, "−0.3 to 0 eV": 0.095, "0 to 0.3 eV": 0.17, "0 to 1.5 eV": 0.34}, "shares_at_the_fermi_level_percent": {"Ta 5d": 42, "Y 4d": 33, "N 2p": 19, "the rest": 7}, "states_at_the_fermi_level_per_eV_per_atom_of_its_element": {"Y 4d": 0.13, "Ta 5d": 0.24, "N 2p": 0.037}}, "ground_state": {"method": "r²SCAN", "program": "our DFT code", "energy_above_hull_meV_per_atom": 115, "magnetic_order": "none"}, "notes_on_the_results": {"notes": ["Within 1.5 eV of the Fermi level the density of states, per eV and atom and averaged over about 0.1 eV, is highest (0.50) at the upper end of that range. Unaveraged, it is under 0.002, as in a gap or a very light band, from about −1.58 to −1.33 eV."]}, "run_times": {"this_property": ["Our DFT code, r²SCAN single point with density of states (11 atoms, 9×9×9 k-mesh, 17×17×17 k-mesh for the density of states): 20 s on 16 vCPUs (AMD EPYC)."]}}